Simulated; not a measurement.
{"material": "amorphous Ge₂₂Se₆₂.₄Te₁₅.₆", "family": "chalcogenide glasses", "design": {"Ge": 22, "As": 0, "Sb": 0, "Si": 0, "Ga": 0, "chalcogens": {"Se": 80, "Te": 20}}, "nominal_atomic_percent": {"Ge": 22, "Se": 62.4, "Te": 15.6}, "method": "One small cell of this glass, which a learned potential quenched from the melt. r²SCAN-D3 in the DFT code relaxed the atoms without spin, in a cell whose volume the potential had set, and HSE06 was run on the result. A gap lies between a cell's highest filled and lowest empty levels at Γ. The gap without tail states leaves about four orbitals per hundred atoms out of each band. The formation energy is from the elements' crystals, with no correction. The quench is many orders of magnitude faster than any real melt's, and the glass has no hydrogen or pores, so a deposited film may be denser or lighter. This composition may crystallise or unmix when it is really melted. In tests r²SCAN-D3 lowered the potential's resting cells by 20 to 75 meV/atom, so the potential's structures are approximate.", "check_against_measurements": "None of these values has been checked against measurements.", "atoms_in_the_cell": {"Ge": 17, "Se": 49, "Te": 12}, "shows_crystalline_order": false, "formation_energy_ev_per_atom": -0.095, "r2scan_gap_ev": 1.094, "r2scan_gap_without_tail_states_ev": 1.568, "hse06_gap_ev": 1.596, "hse06_gap_without_tail_states_ev": 2.096, "relaxation": {"converged": true, "steps": 34, "energy_change_ev": -2.335, "largest_force_left_ev_per_angstrom": 0.048}, "structure_from_the_learned_potential": {"cubic_cell_side_angstrom": 13.742, "positions_angstrom": {"Ge": [[2.23, 6.986, 2.452], [10.878, 2.395, 5.975], [8.272, 7.606, 4.217], [4.427, 2.267, 10.714], [4.359, 1.542, 7.126], [5.053, 11.293, 9.231], [0.328, 12.86, 2.261], [8.573, 5.129, 1.821], [11.948, 2.027, 3.056], [6.773, 10.249, 3.669], [3.102, 6.738, 12.544], [2.156, 4.278, 0.684], [2.984, 9.072, 9.815], [10.249, 4.525, 10.033], [10.004, 6.555, 13.196], [9.591, 5.569, 6.871], [8.085, 13.266, 11.71]], "Se": [[13.309, 10.887, 7.962], [7.018, 8.978, 5.684], [4.248, 13.067, 6.27], [8.359, 9.065, 2.336], [4.507, 9.981, 2.887], [8.686, 2.756, 2.003], [2.828, 9.065, 12.19], [8.804, 10.414, 9.366], [5.261, 8.896, 9.139], [1.363, 12.329, 0.16], [5.906, 1.693, 8.937], [11.863, 11.94, 2.471], [5.284, 2.786, 5.316], [1.805, 12.111, 3.972], [10.8, 2.453, 1.015], [11.524, 5.273, 11.898], [8.77, 3.362, 6.473], [1.486, 9.144, 1.76], [12.12, 1.448, 7.814], [11.525, 5.338, 8.209], [1.114, 5.528, 12.565], [6.168, 12.203, 7.335], [4.045, 6.24, 1.006], [3.186, 7.491, 4.575], [2.66, 11.306, 9.1], [12.124, 3.859, 4.571], [12.913, 13.548, 10.848], [7.945, 6.777, 8.084], [7.977, 5.316, 9.981], [7.529, 12.494, 3.773], [0.668, 5.27, 2.42], [3.369, 4.262, 9.922], [10.264, 8.854, 12.602], [2.847, 0.514, 11.077], [0.316, 0.794, 6.57], [10.183, 2.152, 10.055], [9.02, 12.64, 0.088], [10.68, 6.229, 1.719], [4.742, 5.853, 11.056], [10.365, 6.954, 5.1], [5.071, 4.845, 6.409], [9.586, 12.582, 9.958], [7.086, 5.663, 3.587], [0.421, 1.494, 2.401], [10.634, 0.61, 4.436], [1.469, 7.561, 8.817], [7.775, 5.758, 13.404], [3.777, 12.215, 2.672], [5.533, 2.497, 12.778]], "Te": [[6.799, 12.907, 1.346], [7.986, 2.161, 11.669], [13.149, 8.882, 9.525], [0.637, 1.709, 11.518], [7.985, 9.24, 11.492], [1.947, 2.409, 7.731], [13.143, 11.361, 12.648], [5.667, 12.279, 11.596], [13.072, 8.785, 0.425], [12.222, 10.065, 4.167], [2.637, 5.365, 5.879], [11.163, 10.908, 6.554]]}}, "structure_relaxed_by_dft": {"cubic_cell_side_angstrom": 13.742, "positions_angstrom": {"Ge": [[1.847, 6.741, 2.098], [11.252, 2.236, 6.176], [8.081, 7.43, 4.127], [4.408, 2.389, 11.047], [4.377, 1.962, 7.391], [5.136, 11.477, 9.125], [0.618, 12.536, 2.493], [8.638, 4.952, 1.823], [12.325, 1.859, 3.293], [6.64, 10.023, 3.394], [3.248, 7.12, 12.447], [2.01, 4.028, 13.692], [3.037, 9.347, 9.677], [10.272, 4.368, 9.963], [9.977, 6.477, 13.214], [9.569, 5.328, 6.765], [7.865, 13.39, 11.658]], "Se": [[12.841, 11.278, 7.781], [6.736, 8.84, 5.48], [4.216, 13.523, 6.41], [8.323, 8.825, 2.229], [4.549, 10.001, 2.273], [9.02, 2.648, 2.25], [2.936, 9.418, 12.077], [8.718, 10.37, 9.456], [5.342, 9.082, 9.101], [2.127, 12.249, 0.655], [5.875, 1.959, 9.222], [12.126, 11.738, 2.254], [5.352, 3.307, 5.689], [1.694, 11.389, 4.31], [11.097, 2.233, 1.269], [11.49, 5.262, 11.843], [9.021, 3.047, 6.396], [0.891, 8.729, 1.183], [12.406, 1.393, 8.134], [11.495, 5.32, 8.154], [1.175, 5.932, 11.999], [6.15, 12.514, 7.214], [3.944, 6.486, 0.876], [2.219, 7.459, 4.295], [2.755, 11.575, 8.935], [12.539, 3.697, 4.803], [12.85, 0.388, 12.598], [7.918, 6.456, 8.013], [7.926, 4.84, 9.748], [7.351, 12.309, 3.649], [0.551, 4.797, 1.789], [3.274, 4.401, 10.281], [10.072, 8.832, 12.823], [2.613, 0.822, 11.24], [0.643, 0.764, 6.956], [10.492, 2.075, 10.327], [8.75, 12.541, 13.712], [10.676, 6.168, 1.721], [4.743, 6.168, 10.851], [10.201, 6.82, 5.034], [4.49, 5.322, 6.518], [9.414, 12.616, 10.029], [6.97, 5.447, 3.467], [0.743, 1.174, 2.585], [11.146, 0.371, 4.69], [1.374, 7.982, 8.667], [7.815, 5.53, 13.362], [3.861, 11.888, 3.575], [5.618, 2.461, 13.04]], "Te": [[6.735, 13.283, 1.417], [8.083, 2.278, 11.919], [13.149, 9.399, 9.46], [0.58, 2.378, 11.642], [7.922, 9.109, 11.47], [1.931, 2.827, 7.798], [0.452, 12.046, 12.489], [5.429, 12.45, 11.535], [13.277, 7.667, 13.045], [12.185, 9.787, 3.909], [2.071, 5.284, 5.694], [10.962, 10.566, 6.202]]}}, "run_times": ["a learned potential's quench at 0.5 K/ps in LAMMPS, 4 melts to a run, 4 runs (399 to 401 atoms): 4,553 to 5,691 s each on 4 vCPUs (AMD EPYC, Intel Xeon).", "a learned potential's quench of 6 small cells in LAMMPS (82 atoms): 196 s on 4 vCPUs (AMD EPYC).", "r²SCAN-D3 relaxation, 6 runs (78 to 82 atoms): 207 to 621 s each on 16 vCPUs (AMD EPYC, Intel Xeon).", "r²SCAN-D3 single point, 6 runs (78 to 82 atoms): 10 to 16 s each on 16 vCPUs (AMD EPYC, Intel Xeon).", "HSE06 single point, 6 runs (78 to 82 atoms): 33 to 109 s each on 16 vCPUs (AMD EPYC, Intel Xeon)."]}